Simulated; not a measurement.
{"material": "amorphous Si₅₇Mg₃₂Sc₁₁ oxide", "family": "silicate, aluminate and oxynitride glasses", "design": {"Al": 0, "Mg": 32, "Sr": 0, "La": 0, "Y": 0, "Sc": 11, "Ta": 0, "Ti": 0, "nitrogen": 0}, "nominal_atomic_percent": {"Si": 21.71, "Mg": 12.19, "Sc": 4.19, "O": 61.91}, "method": "One small cell of this glass, which a learned potential quenched from the melt. r²SCAN in the DFT code relaxed the atoms without spin, in a cell whose volume the potential had set, and HSE06 was run on the result. A gap lies between a cell's highest filled and lowest empty levels at Γ, so tail and defect states count. The formation energy is from the elements' crystals and O₂ and N₂ molecules, with no correction. The quench is many orders of magnitude faster than any real melt's, and the glass has no hydrogen or pores, so a deposited film may be denser or lighter. This composition may crystallise or unmix when it is really melted.", "check_against_measurements": "None of these values has been checked against measurements.", "atoms_in_the_cell": {"Mg": 10, "O": 50, "Sc": 4, "Si": 17}, "shows_crystalline_order": false, "formation_energy_ev_per_atom": -3.011, "r2scan_gap_ev": 4.392, "hse06_gap_ev": 5.537, "relaxation": {"converged": true, "steps": 6, "energy_change_ev": -0.105, "largest_force_left_ev_per_angstrom": 0.036}, "structure_from_the_learned_potential": {"cubic_cell_side_angstrom": 10.212, "positions_angstrom": {"Mg": [[5.883, 3.803, 8.204], [2.423, 7.474, 0.251], [3.463, 4.625, 0.113], [2.174, 7.804, 4.943], [6.865, 3.573, 5.32], [9.316, 4.635, 7.739], [7.473, 9.306, 8.03], [5.752, 7.247, 3.774], [8.123, 5.524, 2.519], [5.358, 2.102, 0.445]], "O": [[7.363, 9.428, 1.493], [1.733, 0.89, 2.66], [7.716, 5.056, 9.347], [4.349, 8.382, 8.172], [3.642, 0.542, 9.507], [4.181, 8.556, 0.543], [7.464, 4.692, 6.826], [7.327, 0.666, 3.608], [1.757, 2.35, 8.918], [2.977, 6.915, 6.562], [3.924, 4.72, 3.504], [10.204, 2.85, 6.974], [6.892, 2.703, 9.648], [5.779, 0.98, 5.671], [7.845, 9.641, 6.067], [7.83, 8.029, 3.624], [6.156, 5.827, 2.525], [3.386, 1.897, 4.616], [0.452, 0.242, 0.418], [1.329, 8.521, 8.974], [10.143, 0.599, 8.185], [6.505, 6.788, 5.482], [0.342, 7.967, 5.884], [5.141, 0.75, 1.817], [1.829, 8.653, 1.741], [9.455, 3.087, 9.298], [5.447, 9.086, 3.383], [4.184, 3.095, 9.1], [8.497, 3.978, 1.429], [2.56, 5.797, 1.444], [9.084, 5.858, 4.255], [0.36, 5.35, 6.34], [2.694, 9.592, 4.414], [5.326, 5.917, 7.751], [0.091, 3.562, 4.446], [3.499, 1.424, 7.077], [7.729, 7.264, 7.626], [9.754, 9.45, 2.663], [4.856, 3.83, 1.261], [0.764, 1.158, 5.103], [8.323, 2.001, 5.481], [10.2, 6.025, 8.845], [8.807, 7.148, 1.41], [8.943, 8.862, 9.28], [6.299, 3.456, 3.559], [6.105, 9.955, 9.187], [1.547, 5.838, 3.996], [5.178, 3.311, 6.349], [3.582, 7.295, 3.45], [3.094, 6.164, 9.051]], "Sc": [[8.655, 6.84, 9.619], [1.075, 6.963, 7.48], [8.63, 7.723, 5.41], [3.686, 9.266, 2.466]], "Si": [[5.353, 4.402, 2.695], [0.16, 9.595, 9.266], [8.481, 8.505, 2.244], [2.149, 0.874, 4.278], [6.737, 6.168, 6.925], [2.896, 5.874, 3.017], [7.308, 0.67, 5.207], [3.271, 1.844, 8.607], [0.243, 2.154, 8.435], [6.333, 10.158, 2.541], [4.463, 1.954, 5.864], [4.637, 9.403, 9.436], [0.867, 9.926, 1.881], [3.945, 6.847, 7.852], [8.106, 3.657, 10.149], [0.23, 5.174, 4.749], [9.958, 2.344, 5.438]]}}, "structure_relaxed_by_dft": {"cubic_cell_side_angstrom": 10.212, "positions_angstrom": {"Mg": [[5.891, 3.777, 8.198], [2.41, 7.482, 0.259], [3.496, 4.654, 0.125], [2.194, 7.843, 4.951], [6.835, 3.615, 5.306], [9.307, 4.658, 7.778], [7.455, 9.315, 8.032], [5.755, 7.227, 3.779], [8.164, 5.512, 2.52], [5.391, 2.121, 0.462]], "O": [[7.386, 9.391, 1.488], [1.693, 0.946, 2.657], [7.747, 5.05, 9.357], [4.395, 8.366, 8.167], [3.602, 0.512, 9.511], [4.197, 8.535, 0.526], [7.452, 4.683, 6.841], [7.35, 0.635, 3.583], [1.764, 2.361, 8.884], [2.97, 6.936, 6.569], [3.94, 4.741, 3.492], [10.166, 2.841, 6.98], [6.912, 2.694, 9.616], [5.747, 0.978, 5.613], [7.828, 9.649, 6.067], [7.842, 8.023, 3.629], [6.198, 5.808, 2.55], [3.34, 1.933, 4.631], [0.417, 0.261, 0.409], [1.339, 8.529, 8.983], [10.155, 0.594, 8.178], [6.513, 6.744, 5.475], [0.343, 7.958, 5.891], [5.176, 0.73, 1.798], [1.852, 8.71, 1.714], [9.482, 3.104, 9.314], [5.464, 9.062, 3.361], [4.196, 3.063, 9.121], [8.434, 3.931, 1.453], [2.56, 5.81, 1.45], [9.097, 5.865, 4.273], [0.363, 5.346, 6.38], [2.689, 9.627, 4.391], [5.313, 5.889, 7.736], [0.065, 3.569, 4.475], [3.524, 1.398, 7.085], [7.704, 7.254, 7.641], [9.777, 9.435, 2.668], [4.893, 3.859, 1.248], [0.729, 1.141, 5.103], [8.288, 2.011, 5.466], [10.193, 6.07, 8.869], [8.855, 7.142, 1.419], [8.949, 8.857, 9.244], [6.253, 3.409, 3.565], [6.082, 10.0, 9.169], [1.55, 5.825, 4.015], [5.171, 3.303, 6.351], [3.567, 7.304, 3.458], [3.091, 6.172, 9.049]], "Sc": [[8.637, 6.851, 9.629], [1.076, 6.981, 7.485], [8.624, 7.725, 5.392], [3.716, 9.251, 2.437]], "Si": [[5.368, 4.403, 2.701], [0.162, 9.594, 9.264], [8.511, 8.492, 2.252], [2.12, 0.898, 4.267], [6.729, 6.161, 6.927], [2.893, 5.874, 3.025], [7.281, 0.665, 5.183], [3.277, 1.824, 8.615], [0.234, 2.15, 8.439], [6.355, 10.123, 2.523], [4.445, 1.956, 5.857], [4.639, 9.401, 9.431], [0.865, 9.961, 1.873], [3.947, 6.846, 7.85], [8.101, 3.654, 10.16], [0.242, 5.177, 4.785], [9.926, 2.336, 5.446]]}}, "run_times": ["a learned potential's quench at 7 K/ps in LAMMPS, 4 melts to a run, 4 runs (399 atoms): 4,767 to 5,660 s each on 4 vCPUs (AMD EPYC).", "a learned potential's quench of 6 small cells in LAMMPS (81 atoms): 290 s on 4 vCPUs (AMD EPYC).", "r²SCAN relaxation, 6 runs (79 to 81 atoms): 33 to 104 s each on 16 vCPUs (Intel Xeon).", "r²SCAN single point, 6 runs (79 to 81 atoms): 7 to 14 s each on 16 vCPUs (Intel Xeon).", "HSE06 single point, 6 runs (79 to 81 atoms): 16 to 38 s each on 16 vCPUs (Intel Xeon)."]}